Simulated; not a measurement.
{"property": "structure and energy of a dislocation's core", "host": "Ge", "host_structure": "diamond-cubic", "dislocation": "perfect screw dislocation", "burgers_vector": "1/2⟨110⟩, 4.02 Å long", "line": "⟨110⟩", "form": "glide set, reconstructed with a double period", "series": "The perfect screw dislocation by host and by form, and the dislocations of Ge.", "cell": "A periodic cell of 576 atoms, 16.1 Å long along the line, has two straight dislocations of opposite sign. Each lies 20 Å from the nearest other, and the cell was strained to cancel its mean stress, except along the line. They were begun undissociated, and the cell is too small for widely split partials.", "method": "Plane-wave PAW DFT, at 0 K, with no vibrations or spin–orbit coupling. Every run has a cutoff of 330 eV (the middle of its fade, and below the program's default for many elements), with the DFT code's larger frozen core for Ge, and Gaussian smearing of 0.01 eV. r²SCAN relaxed the structures, at its own lattice. The values in HSE06 and a dielectric-dependent r²SCAN hybrid (5.6% exact exchange, which is 1/ε∞ in r²SCAN) are single points on those. Each supercell's energy follows the DFT code's search for lower electronic states, magnetic ones included. Forces are under 0.005 eV/Å on a 1×1×1 k-mesh that is shifted by a quarter step. The final energies and bands are on Γ-centred meshes, of 1×1×4 in r²SCAN, and 1×1×2 in HSE06 and the dielectric-dependent r²SCAN hybrid.", "search": "Classical potentials, fitted to other crystals of this sort or to this one, relaxed 7580 starts from elasticity, some after heating. DFT relaxed 2 of their low or well-known forms. It also relaxed 4 from further searches in this crystal or its relatives, by DFT or with a potential's help. The learned potential PET-MAD then relaxed 320 random leaps from the lowest, and DFT relaxed 2 of its other forms. Only neutral cells of this period were tried.", "definition": "Energies are for each Å of one dislocation, as the mean of the two. The excess is over the same atoms in the perfect crystal, and depends on this cell. The core's energy is that less the array's anisotropic elastic energy, such that a lone dipole of width d along x has 2 E_core + 2 K ln(d/b). So it depends on the choice of b as the core's radius. The excess volume is the cell's over the crystal's for the same atoms, at the crystal's length along the line. Forms are compared by the core's energy, with r²SCAN's elastic energies in every method.", "known_errors": "This kind of calculation missed its check against measurements. Only 4 of 11 HSE06 level depths were within a factor of 1.5 (median error 61%), and those of partials in CdTe, ZnSe and GaN, which charge each other in these cells, were 680–850% too deep. r²SCAN matched 9 of 11 imaged forms, no better than guessing, missing AlN's edge and GaN's mixed core. Two spacings in CdTe were 1% and 11% too wide. Energies and bond lengths are unchecked. For the lowest forms of 12 partials and Lomer dislocations, a cell with 1.8 times the atoms changed the core's energy by 0.005 eV/Å (2%) on average, and the array's HSE06 gap by 0.05 eV (5%). Split and metallic cores can change several times as much. In 19 random cases, twice as many leaps from another seed found a lower form twice, by up to 0.015 eV/Å (4%), and once missed the first search's, by 0.07 eV/Å (12%). In 58 tests of r²SCAN, PBEsol and RPBE on small cells, these settings gave forces within 0.5% of those at 600 eV with the default cores.", "doubts": ["Some of these results are doubtful; see the notes after them."], "excess_energy_eV_per_ang": {"r²SCAN": 0.798, "HSE06": 0.81, "dielectric-dependent r²SCAN hybrid": 0.827}, "in_r²SCAN": {"core_energy_eV_per_ang": 0.352, "elastic_energy_eV_per_ang": 0.446, "prefactor_K_eV_per_ang": 0.419, "excess_volume_ang3_per_ang": 3.2, "crystal": {"lattice_ang": {"a": 5.678}, "stiffness_GPa": {"C11": 126, "C12": 44, "C44": 67}}}, "forms": {"energy_over_r²SCAN's_lowest_form_eV_per_ang": {"a bonding from a further search, split or spread over 8 Å": {"r²SCAN": 0.0, "HSE06": 0.0, "dielectric-dependent r²SCAN hybrid": 0.0}, "shuffle set, in the middle of a six-membered ring (rings as seen along the line)": {"r²SCAN": 0.2}}}, "Kohn_Sham_levels": {"about": "In eV above the perfect crystal's valence edge, as the potential at the atoms farthest from the cores places it, and at the mesh's k-points. Each lowest_empty_level includes any fall that r²SCAN finds on a mesh with 3×3 points across the line, which catches valleys away from Γ. They include the shifts from the array's strain. Where has_gap is false, bands overlap or are partly filled. bands has up to four filled and four empty ones that reach into the gap (in a magnetic cell each is one spin's), each as its lowest and highest level, its filling, and at its end nearest mid-gap its shares within 2.3 bonds of each core (where an even spread gives 0.11).", "r²SCAN": {"crystal's_gap": 0.34, "highest_filled_level": 0.05, "lowest_empty_level": 0.15, "has_gap": true}, "HSE06": {"crystal's_gap": 0.77, "highest_filled_level": 0.17, "lowest_empty_level": 0.42, "has_gap": true, "bands": [[-0.04, 0.17, 1.0, 0.1, 0.1], [0.42, 0.65, 0.0, 0.18, 0.18], [0.54, 0.65, 0.0, 0.24, 0.24], [0.6, 0.74, 0.0, 0.24, 0.24], [0.65, 0.74, 0.0, 0.12, 0.12]]}, "dielectric-dependent r²SCAN hybrid": {"crystal's_gap": 0.59, "highest_filled_level": 0.16, "lowest_empty_level": 0.26, "has_gap": true}}, "structure_in_r²SCAN": {"about": "z is along the line, and y normal to {111}. The atoms nearest to a core are given as element, x, y and z in Å from its middle, and Löwdin charge in e (less the cell's mean). Atoms count as bonded within 1.2 times the crystal's bond.", "cell_ang": [[21.28, -19.7, 2.01], [20.71, 19.7, -2.01], [0.0, 0.0, 16.06]], "one of the two cores": {"period_ang": 8.03, "in_16.06_ang_of_line": {"rings_of_3_4_5_or_7_atoms": {"5": 8, "7": 16}, "atoms_without_their_four_usual_neighbours": {}}, "shortest_and_longest_bonds_ang": {"Ge–Ge": [2.4, 2.64]}, "least_and_greatest_bond_angle_deg": [92, 126], "least_and_greatest_Voronoi_volume_percent_over_the_crystal's": [-3.3, 5.6], "atoms": ["Ge -0.84 0.55 0.30 0.00", "Ge -0.84 0.55 8.33 0.00", "Ge -0.81 0.60 10.97 0.00", "Ge -0.81 0.60 2.94 0.00", "Ge 0.84 -0.57 4.31 0.00", "Ge 0.84 -0.57 12.34 0.00", "Ge 0.81 -0.61 14.98 0.00", "Ge 0.81 -0.61 6.95 0.00", "Ge 2.94 0.32 15.92 -0.02", "Ge 2.94 0.32 7.89 -0.02", "Ge -2.94 -0.34 11.90 -0.02", "Ge -2.94 -0.34 3.87 -0.02", "Ge -0.71 2.88 15.42 -0.02", "Ge -0.71 2.88 7.39 -0.02", "Ge 0.71 -2.89 11.40 -0.02", "Ge 0.71 -2.89 3.37 -0.02", "Ge 3.06 0.37 12.05 -0.01", "Ge 3.06 0.37 4.02 -0.01", "Ge -3.06 -0.39 0.01 -0.01", "Ge -3.06 -0.39 8.04 -0.01", "Ge -0.71 3.00 11.25 -0.01", "Ge -0.71 3.00 3.22 -0.01", "Ge 0.71 -3.02 15.27 -0.01", "Ge 0.71 -3.02 7.24 -0.01", "Ge 2.85 2.76 0.53 0.00", "Ge 2.85 2.76 8.56 0.00", "Ge 1.60 3.64 6.72 0.00", "Ge 1.60 3.64 14.75 0.00", "Ge -2.85 -2.78 4.55 0.00", "Ge -2.85 -2.78 12.58 0.00", "Ge -1.60 -3.65 2.70 0.00", "Ge -1.60 -3.65 10.73 0.00", "Ge 2.84 2.80 4.58 0.00", "Ge 2.84 2.80 12.61 0.00", "Ge 1.64 3.64 10.70 0.00", "Ge 1.64 3.64 2.67 0.00", "Ge -2.84 -2.81 8.60 0.00", "Ge -2.84 -2.81 0.57 0.00", "Ge -1.64 -3.66 6.69 0.00", "Ge -1.64 -3.66 14.72 0.00"]}}, "notes_on_the_results": {"doubts": ["The DFT code warned of gap_may_close in the dielectric-dependent r²SCAN hybrid.", "The lowest form here is split into two 30° partials, side by side, and in r²SCAN is 0.057 eV/Å (16%) below the glide-set core. "]}, "run_times": ["r²SCAN relaxations of a clean dipole's atoms and cell, in the DFT code, 3 runs (576 atoms): 31 to 43 s each on one H100.", "r²SCAN band edges of a clean dipole, in the DFT code, 2 runs (576 atoms): 127 to 197 s each on 16 vCPUs (Intel Xeon).", "r²SCAN band edges of a clean dipole, in the DFT code (576 atoms): 44 s on one H100.", "r²SCAN single point of a clean dipole, with a search for lower electronic states, in the DFT code (576 atoms): 27 s on one H100.", "HSE06 single point of a clean dipole, with a search for lower electronic states, in the DFT code (576 atoms): 42 s on one H100.", "dielectric-dependent r²SCAN hybrid single point of a clean dipole, with a search for lower electronic states, in the DFT code (576 atoms): 102 s on one H100.", "a search for other forms of the cores, with the learned potential PET-MAD, 2 runs (576 atoms): 1,054 to 1,197 s each on 16 vCPUs (AMD EPYC, Intel Xeon).", "r²SCAN single point of the perfect supercell, with a search for lower electronic states, in the DFT code (576 atoms): 23 s on one H100.", "HSE06 single point of the perfect supercell, with a search for lower electronic states, in the DFT code (576 atoms): 33 s on one H100.", "dielectric-dependent r²SCAN hybrid single point of the perfect supercell, with a search for lower electronic states, in the DFT code (576 atoms): 39 s on one H100.", "r²SCAN relaxations of a clean dipole's atoms and cell, in the DFT code, 3 runs (576 atoms): 491 to 611 s each on 60 vCPUs (AMD EPYC, Intel Xeon)."]}